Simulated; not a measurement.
{"material": "P4₂/nmc HfO₂(100) on F-43m CdSe(110)", "family": "junctions of semiconductors and insulators", "design": {"substrate": "CdSe F-43m", "film": "HfO2 P4_2/nmc", "fit": 1}, "method": "One abrupt interface between two stoichiometric slabs in vacuum, at 0 K, with the film strained to the substrate. Indices are on the axes of each space group's standard setting. Each crystal was relaxed beforehand in r²SCAN+rVV10 in VASP. The learned potential PET-MAD ranked its faces and endings, and with D3 chose the arrangement, and but for magnetic metals and some other magnets set the film's thinning and inner displacements and each slab's far face, which DFT holds as they are. r²SCAN+rVV10 in our DFT code (PAW, 480 eV, dipole correction) relaxed up to 6 Å on each side of the interface, and the same atoms of each slab alone, for up to three pairs of endings. The values are those of the pair with the highest work of separation less the cost of its two cuts, which is the potential's less what the bare slabs gain in DFT. Band edges are those of the unstrained bulk crystals in HSE06, plus any spin–orbit shift from r²SCAN in VASP, lined up by the atoms' potentials in each slab's middle, and followed to the interface along any field there.", "check_against_measurements": {"summary": "The valence offsets were compared with published measurements on 103 pairs, whatever face was measured, and the conduction offsets on 40, many of them derived from measured gaps. They were 0.91 and 0.93 eV off (root mean square). Half of the valence offsets were within 0.38 eV, but 19 missed by over 1 eV, and the worst by 3.9 eV. Sorted afterwards, those with a face that is said to be made neutral by a partly filled plane, or with a warning of a field, did no better than predicting no change, and those with a gap of over 6 eV were about 1.2 eV off. The work and the dipole are unchecked. About a fifth of the library was added after this comparison: most of its magnets, ordered alloys and semimetals, every crystal of over 24 atoms, and those with Pr, Nd or a noble gas.", "properties": {"valence offset": {"bar": "missed, with a mean error in a change of 0.92 eV, against a bar of 0.35 and 1.76 for predicting no change", "least_change_taken_as_resolved": "0.95 eV"}, "conduction offset": {"bar": "missed, with a mean error in a change of 0.70 eV, against a bar of 0.35 and 1.42 for predicting no change", "least_change_taken_as_resolved": "0.95 eV"}}}, "known_limit": "Our DFT code often warns that a k-mesh, which is shifted off Γ, lacks the crystal's symmetry. For 107 bulk crystals with that warning, the HSE06 gaps were within 0.1 eV of VASP's. Its effect on the slabs is untested.", "warnings": ["Nothing tests how far the two crystals would react in time, or whether this interface could be grown. Other faces, endings or oxygen contents can give very different values."], "caution": "Some of these results are doubtful; see the notes after them.", "substrate": {"formula": "CdSe", "space_group": "F-43m", "lattice_lengths_A": [6.111, 6.111, 6.111], "face": "(110)", "cells_in_the_ending": 1, "outer_planes_before_relaxing": "CdSe, CdSe at 2.2 Å", "on_the_relaxed_bare_face": "each element's outermost atom lies at a depth of 0.0 Å for Se and 0.7 Å for Cd", "hse06_gap_eV": 1.39, "r2scan_rvv10_gap_without_spin_orbit_coupling_eV": 1.01, "spin_orbit_coupling_included": true, "bare_ionisation_energy_eV": 6.18, "bare_electron_affinity_eV": 4.79}, "film": {"formula": "HfO2", "space_group": "P4_2/nmc", "lattice_lengths_A": [3.564, 3.564, 5.152], "face": "(100)", "cells_in_the_ending": 1, "outer_planes_before_relaxing": "HfO₂, HfO₂ at 1.8 Å", "on_the_relaxed_bare_face": "each element's outermost atom lies at a depth of 0.0 Å for O and 0.3 Å for Hf", "note": "The lattice lengths are the unstrained crystal's, and the bare levels the strained film's.", "hse06_gap_eV": 6.3, "r2scan_rvv10_gap_without_spin_orbit_coupling_eV": 5.16, "spin_orbit_coupling_included": true, "bare_ionisation_energy_eV": 6.97, "bare_electron_affinity_eV": 0.66}, "fit": "3 cells of HfO₂(100) on 2 of CdSe(110), with [011] along [001], in 52.8 Å² and 143 atoms; the film is strained by −1.0% and −3.2% in the plane and +1.4% along its normal", "values": {"valence_offset_eV": -2.5, "conduction_offset_eV": 2.41, "work_of_separation_J_per_m2": 0.74, "shortest_distance_across_A": 2.23, "interface_dipole_eV": -1.72, "alignment": "straddling (type I), with the lower conduction edge in CdSe and the higher valence edge in CdSe"}, "standard_errors": {}, "definitions": {"valence_offset_eV": "The film's valence edge less the substrate's.", "conduction_offset_eV": "The film's conduction edge less the substrate's.", "work_of_separation_J_per_m2": "The energy to part the interface into two relaxed slabs, with the film still strained.", "shortest_distance_across_A": "The shortest distance between an atom of the substrate and one of the film.", "interface_dipole_eV": "How far joining raises the film's levels against the substrate's, from where a common vacuum level puts them."}, "search": ["the learned potential PET-MAD, with D3's dispersion, relaxed 32 placings, and has a work of separation of 0.78 J/m² for this one", "CdSe ends, before relaxing and in one cell of its face, in CdSe, CdSe at 2.2 Å", "HfO₂ ends, before relaxing and in one cell of its face, in HfO₂, HfO₂ at 1.8 Å"], "other_endings": [], "bonding": "shortest distance across 2.23 Å (O–Cd, the film's atom first); contacts within 1.17 times their covalent radii and 0.7 Å of both atoms' shortest: O–Cd 5.7 per nm² at 2.23–2.31 Å, Hf–Se 3.8 per nm² at 2.74–2.77 Å", "structure": {"cell_A": [[0.0, 6.111, 0.0], [-8.642, 0.0, 0.0], [0.0, 0.0, 56.0]], "symbols": "Cd Se Cd Se Cd Se Cd Se Cd Se Cd Se Cd Se Cd Se Cd Se Cd Se Cd Se Cd Se Cd Se Cd Se Cd Se Cd Se Cd Se Cd Se Cd Se Cd Se Cd Se Cd Se Hf O O Hf O O Hf O O Hf O O Hf O O Hf O O Hf O O Hf O O Hf O O Hf O O Hf O O Hf O O Hf O O Hf O O Hf O O Hf O O Hf O O Hf O O Hf O O Hf O O Hf O O Hf O O Hf O O Hf O O Hf O O Hf O O Hf O O Hf O O Hf O O Hf O O Hf O O Hf O O Hf O O", "substrate_atoms": 44, "positions_from_the_learned_potential_A": [[-4.32, 0.48, 7.79], [-2.15, 1.69, 7.06], [-2.16, 3.07, 9.28], [-4.32, 4.6, 9.45], [-4.32, 0.04, 11.61], [-2.16, 1.57, 11.52], [-2.16, 3.06, 13.72], [-4.32, 4.58, 13.72], [-4.32, 0.0, 15.88], [-2.16, 1.53, 15.88], [-2.16, 3.06, 18.04], [-4.32, 4.58, 18.04], [-4.32, 0.0, 20.2], [-2.16, 1.53, 20.2], [-2.16, 3.06, 22.36], [-4.32, 4.58, 22.36], [-4.21, 0.1, 24.51], [-2.08, 1.6, 24.54], [-2.15, 3.09, 26.83], [-4.37, 4.46, 26.49], [-5.28, 5.28, 28.75], [-2.29, 0.85, 28.17], [-8.64, 0.48, 7.79], [-6.48, 1.69, 7.06], [-6.48, 3.07, 9.28], [-8.64, 4.6, 9.45], [-8.64, 0.04, 11.61], [-6.48, 1.57, 11.52], [-6.48, 3.06, 13.72], [0.0, 4.58, 13.72], [0.0, 0.0, 15.88], [-6.48, 1.53, 15.88], [-6.48, 3.06, 18.04], [0.0, 4.58, 18.04], [0.0, 0.0, 20.2], [-6.48, 1.53, 20.2], [-6.48, 3.06, 22.36], [0.0, 4.58, 22.36], [-0.15, 5.91, 24.69], [-6.57, 1.27, 24.28], [-6.62, 3.12, 26.05], [-8.57, 4.55, 27.01], [-8.46, 1.19, 28.71], [-6.01, 1.64, 28.2], [-5.66, 2.14, 48.62], [-7.75, 2.23, 48.94], [-6.37, 4.19, 48.87], [-8.52, 1.15, 47.27], [-6.4, 1.08, 47.05], [-4.96, 3.13, 47.02], [-5.46, 2.43, 45.09], [-7.47, 2.64, 45.11], [-6.02, 4.68, 45.23], [-8.32, 1.43, 43.38], [-6.26, 1.28, 43.38], [-4.83, 3.31, 43.38], [-5.43, 2.46, 41.57], [-7.49, 2.6, 41.57], [-6.03, 4.65, 41.57], [-8.32, 1.43, 39.77], [-6.26, 1.28, 39.77], [-4.83, 3.31, 39.77], [-5.43, 2.46, 37.96], [-7.49, 2.6, 37.96], [-6.03, 4.65, 37.96], [-8.32, 1.43, 36.16], [-6.26, 1.28, 36.16], [-4.83, 3.31, 36.16], [-5.43, 2.46, 34.41], [-7.48, 2.59, 34.29], [-6.02, 4.65, 34.37], [-8.38, 1.36, 32.45], [-6.29, 1.21, 32.4], [-4.96, 3.32, 32.54], [-5.54, 2.3, 30.83], [-7.74, 2.47, 30.72], [-6.22, 4.4, 30.57], [-8.54, 4.17, 48.62], [-1.99, 4.26, 48.94], [-0.6, 0.12, 48.87], [-2.76, 3.19, 47.27], [-0.64, 3.12, 47.05], [-7.84, 5.17, 47.02], [-8.34, 4.46, 45.09], [-1.71, 4.67, 45.11], [-0.26, 0.61, 45.23], [-2.56, 3.47, 43.38], [-0.5, 3.32, 43.38], [-7.71, 5.34, 43.38], [-8.31, 4.49, 41.57], [-1.72, 4.64, 41.57], [-0.27, 0.58, 41.57], [-2.56, 3.47, 39.77], [-0.5, 3.32, 39.77], [-7.71, 5.34, 39.77], [-8.31, 4.49, 37.96], [-1.72, 4.64, 37.96], [-0.27, 0.58, 37.96], [-2.56, 3.47, 36.16], [-0.5, 3.32, 36.16], [-7.71, 5.34, 36.16], [-8.34, 4.47, 34.42], [-1.72, 4.67, 34.46], [-0.27, 0.58, 34.33], [-2.68, 3.36, 32.36], [-0.59, 3.31, 32.59], [-7.67, 5.26, 32.59], [-8.45, 4.36, 30.97], [-1.85, 4.46, 30.66], [-0.31, 0.29, 30.74], [-2.78, 0.1, 48.62], [-4.87, 0.19, 48.94], [-3.48, 2.15, 48.87], [-5.64, 5.22, 47.27], [-3.52, 5.16, 47.05], [-2.08, 1.09, 47.02], [-2.58, 0.39, 45.09], [-4.59, 0.6, 45.11], [-3.14, 2.65, 45.23], [-5.44, 5.5, 43.38], [-3.38, 5.36, 43.38], [-1.95, 1.27, 43.38], [-2.55, 0.42, 41.57], [-4.61, 0.57, 41.57], [-3.15, 2.61, 41.57], [-5.44, 5.5, 39.77], [-3.38, 5.36, 39.77], [-1.95, 1.27, 39.77], [-2.55, 0.42, 37.96], [-4.61, 0.57, 37.96], [-3.15, 2.61, 37.96], [-5.44, 5.5, 36.16], [-3.38, 5.36, 36.16], [-1.95, 1.27, 36.16], [-2.57, 0.4, 34.38], [-4.63, 0.57, 34.29], [-3.17, 2.63, 34.3], [-5.47, 5.39, 32.43], [-3.38, 5.3, 32.55], [-1.93, 1.23, 32.51], [-2.6, 0.31, 30.83], [-4.66, 0.27, 30.67], [-3.45, 2.39, 30.78]], "relaxed_positions_A": [[-4.32, 0.48, 7.79], [-2.15, 1.69, 7.06], [-2.16, 3.07, 9.28], [-4.32, 4.6, 9.45], [-4.32, 0.04, 11.61], [-2.16, 1.57, 11.52], [-2.16, 3.06, 13.72], [-4.32, 4.58, 13.72], [-4.32, 0.0, 15.88], [-2.16, 1.53, 15.88], [-2.16, 3.06, 18.04], [-4.32, 4.58, 18.04], [-4.32, 0.0, 20.2], [-2.16, 1.53, 20.2], [-2.16, 3.06, 22.36], [-4.32, 4.58, 22.36], [-4.22, 0.1, 24.5], [-2.09, 1.6, 24.54], [-2.15, 3.09, 26.83], [-4.37, 4.46, 26.5], [-5.29, 5.29, 28.77], [-2.36, 0.86, 28.21], [-8.64, 0.48, 7.79], [-6.48, 1.69, 7.06], [-6.48, 3.07, 9.28], [-8.64, 4.6, 9.45], [-8.64, 0.04, 11.61], [-6.48, 1.57, 11.52], [-6.48, 3.06, 13.72], [0.0, 4.58, 13.72], [0.0, 0.0, 15.88], [-6.48, 1.53, 15.88], [-6.48, 3.06, 18.04], [0.0, 4.58, 18.04], [0.0, 0.0, 20.2], [-6.48, 1.53, 20.2], [-6.48, 3.06, 22.36], [0.0, 4.58, 22.36], [-0.15, 5.93, 24.66], [-6.56, 1.28, 24.28], [-6.59, 3.11, 26.07], [-8.57, 4.56, 26.95], [-8.51, 1.07, 28.65], [-6.07, 1.64, 28.25], [-5.65, 2.15, 48.67], [-7.74, 2.24, 48.99], [-6.36, 4.2, 48.92], [-8.51, 1.16, 47.32], [-6.39, 1.09, 47.1], [-4.95, 3.14, 47.07], [-5.45, 2.44, 45.14], [-7.46, 2.65, 45.16], [-6.01, 4.69, 45.29], [-8.31, 1.44, 43.43], [-6.25, 1.29, 43.43], [-4.82, 3.32, 43.43], [-5.42, 2.47, 41.63], [-7.48, 2.62, 41.62], [-6.02, 4.66, 41.62], [-8.31, 1.44, 39.82], [-6.25, 1.29, 39.82], [-4.82, 3.32, 39.82], [-5.42, 2.47, 38.01], [-7.48, 2.62, 38.01], [-6.02, 4.66, 38.01], [-8.31, 1.44, 36.21], [-6.25, 1.29, 36.21], [-4.82, 3.32, 36.21], [-5.42, 2.47, 34.45], [-7.47, 2.6, 34.35], [-6.01, 4.68, 34.41], [-8.37, 1.36, 32.49], [-6.26, 1.2, 32.48], [-4.96, 3.32, 32.58], [-5.54, 2.28, 30.89], [-7.7, 2.47, 30.83], [-6.22, 4.4, 30.6], [-8.53, 4.18, 48.67], [-1.98, 4.27, 48.99], [-0.59, 0.13, 48.92], [-2.75, 3.2, 47.32], [-0.63, 3.13, 47.1], [-7.83, 5.18, 47.07], [-8.33, 4.48, 45.14], [-1.7, 4.69, 45.16], [-0.25, 0.62, 45.29], [-2.55, 3.48, 43.43], [-0.49, 3.33, 43.43], [-7.7, 5.35, 43.43], [-8.3, 4.5, 41.63], [-1.71, 4.65, 41.62], [-0.26, 0.59, 41.62], [-2.55, 3.48, 39.82], [-0.49, 3.33, 39.82], [-7.7, 5.35, 39.82], [-8.3, 4.5, 38.01], [-1.71, 4.65, 38.01], [-0.26, 0.59, 38.01], [-2.55, 3.48, 36.21], [-0.49, 3.33, 36.21], [-7.7, 5.35, 36.21], [-8.32, 4.48, 34.46], [-1.7, 4.69, 34.51], [-0.25, 0.59, 34.39], [-2.68, 3.37, 32.41], [-0.59, 3.31, 32.65], [-7.68, 5.27, 32.62], [-8.46, 4.35, 31.02], [-1.86, 4.46, 30.73], [-0.31, 0.29, 30.76], [-2.77, 0.11, 48.67], [-4.86, 0.2, 48.99], [-3.47, 2.16, 48.92], [-5.63, 5.23, 47.32], [-3.51, 5.17, 47.1], [-2.07, 1.1, 47.07], [-2.57, 0.4, 45.14], [-4.58, 0.61, 45.16], [-3.13, 2.66, 45.29], [-5.43, 5.52, 43.43], [-3.37, 5.37, 43.43], [-1.94, 1.28, 43.43], [-2.54, 0.43, 41.63], [-4.6, 0.58, 41.62], [-3.14, 2.63, 41.62], [-5.43, 5.52, 39.82], [-3.37, 5.37, 39.82], [-1.94, 1.28, 39.82], [-2.54, 0.43, 38.01], [-4.6, 0.58, 38.01], [-3.14, 2.63, 38.01], [-5.43, 5.52, 36.21], [-3.37, 5.37, 36.21], [-1.94, 1.28, 36.21], [-2.56, 0.41, 34.43], [-4.6, 0.59, 34.39], [-3.15, 2.65, 34.35], [-5.48, 5.38, 32.45], [-3.39, 5.31, 32.61], [-1.92, 1.23, 32.55], [-2.6, 0.32, 30.88], [-4.66, 0.27, 30.71], [-3.45, 2.38, 30.84]], "largest_force_eV_per_A": 0.073}, "notes_on_the_results": {"warnings": ["The joined cell has rearranged, moving an atom of Cd in CdSe by 1.3 Å, and another search could end elsewhere."]}, "run_times": ["structure search with the learned potential PET-MAD and D3 (143 atoms): 356 s on 16 vCPUs (AMD EPYC).", "r²SCAN+rVV10 potentials and edges of a bulk crystal in our DFT code, 2 runs (2 to 6 atoms): 4 to 6 s each on 16 vCPUs (AMD EPYC, Intel Xeon).", "HSE06 band edges of a bulk crystal in our DFT code, 2 runs (2 to 6 atoms): 7 to 11 s each on 16 vCPUs (AMD EPYC, Intel Xeon).", "r²SCAN+rVV10 relaxation of a slab in our DFT code, 3 runs (44 to 143 atoms): 33 to 1,340 s each on 16 vCPUs (AMD EPYC, Intel Xeon).", "r²SCAN+rVV10 single point of a slab in our DFT code, 3 runs (44 to 143 atoms): 53 to 377 s each on 16 vCPUs (AMD EPYC, Intel Xeon)."]}